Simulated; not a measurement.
{"capacitor": "A film of polar (Pca2₁) ZrO₂ (001), 8 cation planes thick, at the polar bulk's lattice, between SrO-ended SrVO₃(001) electrodes", "model": "It's a periodic stack at 0 K, which starts as one domain with abrupt, coherent interfaces, though the search may move their outermost anions. One slab of the electrode joins the film's top to the next image's bottom, which shorts the capacitor. The cell's area is 26.7 Å², each plane has 2 of the film's cations, and the electrodes are strained onto it. Unless a change is named, the film starts stoichiometric, with each face ending in half of a plane of O, one for each outermost cation. Polarisation is counted from the cubic fluorite's, with every O kept between its two planes of cations.", "method": "Plane-wave PAW DFT in VASP 6.6.1 at 520 eV, with 6 irreducible k-points, Gaussian smearing of 0.15 eV and no spin. For each face the learned potential PET-MAD proposed structures, from a basin-hopping search of the registry and the outermost atoms' places, at one orientation of the electrode. The whole stack's atoms and its third cell vector were then relaxed in r²SCAN+rVV10, with PET-MAD proposing the steps. Every other method is a single point on that structure. A barrier is the distance from the Fermi level to the film's band edge, extrapolated to its outermost cations along the straight line of the electrostatic potential at its middle's atoms, whose slope is the field. In a polar (001) fluorite that line is fitted with a tail from each face, which falls to 31% a plane, so its field is the one that the middle would have without the faces' distortions. r²SCAN+rVV10's edges are those of a crystal that repeats the film's middle, on a Γ-centred mesh and without spin–orbit coupling. Each other method's edges are those, moved by its difference from r²SCAN+rVV10 in the bulk. r²SCAN+rVV10, PBEsol, LDA and RPBE, whose gaps are too small, are each self-consistent in the whole stack. The values with HSE06's edges keep r²SCAN+rVV10's potential and Fermi level in the stack. Here HSE06 is also self-consistent in the whole stack, electrode included, on a coarser mesh of 2 irreducible k-points. Its difference from r²SCAN+rVV10 on that mesh is added to r²SCAN+rVV10's values on the usual one. A hybrid isn't reliable in metals, so neither HSE06 value is a reference for the other. As a second code, Quantum ESPRESSO 7.5 repeats PBEsol on the same structure and k-points, with PseudoDojo's norm-conserving pseudopotentials at 84 Ry.", "known_errors": "These ideal interfaces miss our marks against measured ones, which are rough, oxidised and full of defects. Our 52 barriers with HSE06's edges are a mean of 0.6 eV (28%) off, counting three that we couldn't calculate as wholly wrong, and their changes between electrodes 0.47 eV (94%), with 71% of signs right. In GaN the Fermi level always came out too near the valence band, by up to 1.2 eV. In our own tests, HSE06 in the whole stack differed from its edges alone by a mean of 0.15 eV, and by up to 0.7 (25%). An electrode twice as thick moved two stacks' barriers by up to 0.07 eV (3%), and Quantum ESPRESSO matched VASP's PBEsol barriers to a mean of 0.01 eV (under 1%). Faces of nearly the same energy can have very different barriers, and the search can miss a lower one. Between HfO₂, Hf₀.₅Zr₀.₅O₂ and ZrO₂ on one electrode, beyond the usual shift between those films, 30% of the barriers differed by over 0.25 eV (14% of their mean), and the worst by 2.5 eV, which can reverse the change on switching. So such a difference may come from the face that was found, and not from the film or electrode.", "doubts": ["The electrode is strained by up to 6.3%."], "the_film's_bulk": {"lattice": "stress-free", "atoms_in_its_cell": 12, "that_cell's_r²SCAN+rVV10_edges_A": [5.269, 5.059, 5.081], "angles_deg": [90.0, 90.0, 90.0], "gaps_eV": {"r²SCAN+rVV10": 4.39, "PBEsol": 3.83, "LDA": 3.79, "RPBE": 3.93, "TASK": 5.1, "HSE06": 5.53}, "the_polar_phase's_r²SCAN+rVV10_polarisation_across_the_film_uC_per_cm2": 54.3, "its_PBEsol_optical_permittivity": 5.43}, "the_electrodes": {"crystal": "cubic perovskite SrVO₃", "face": "SrO-ended SrVO₃(001)", "r²SCAN+rVV10_bulk_a_b_c_A": [3.82, 3.82, 3.82], "principal_strains_to_fit_the_film_percent": [-2.5, -6.3], "atomic_planes": 7, "atoms_in_its_first_plane": {"O": 2, "Sr": 2}}, "outcome_polarised_upwards": "It stays polar, with 113% of the bulk's polarisation across its middle.", "barriers_at_the_bottom_and_top_eV": {"HSE06's edges on r²SCAN+rVV10's line-up": {"for_electrons": [1.85, 2.42], "for_holes": [3.69, 3.12]}, "r²SCAN+rVV10": {"for_electrons": [1.44, 2.01], "for_holes": [2.96, 2.39]}, "PBEsol": {"for_electrons": [1.2, 1.78], "for_holes": [2.63, 2.06]}, "LDA": {"for_electrons": [1.2, 1.78], "for_holes": [2.59, 2.01]}, "RPBE": {"for_electrons": [1.25, 1.85], "for_holes": [2.69, 2.09]}, "HSE06 in the whole stack": {"for_electrons": [1.64, 2.37], "for_holes": [3.9, 3.17]}, "PBEsol in Quantum ESPRESSO": {"for_electrons": [1.19, 1.76], "for_holes": [2.65, 2.08]}}, "barriers_on_the_coarser_mesh_eV": {"r²SCAN+rVV10": {"for_electrons": [1.52, 2.19], "for_holes": [2.88, 2.21]}, "HSE06": {"for_electrons": [1.72, 2.55], "for_holes": [3.82, 2.99]}}, "notes_on_the_results": {"doubts": ["In this stack, spin moves r²SCAN+rVV10's barriers by up to 0.302 eV (6.9% of its gap), and the voltage across the film from 0.575 to 0.645 V (by 12%)."]}, "run_times": ["search for an interface's structure with the learned potential PET-MAD, 2 runs (58 atoms): 330 to 561 s each on 32 vCPUs (AMD EPYC, Intel Xeon).", "first relaxation of a capacitor with the learned potential PET-MAD (82 atoms): 15 s on 8 vCPUs (Intel Xeon).", "PBEsol single points of a capacitor, and of a crystal that repeats its film's middle, in Quantum ESPRESSO (82 atoms): 1,910 s on 32 vCPUs (AMD EPYC)."]}